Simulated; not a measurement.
{"formula": "Sr3Cu11", "space_group": "Immm", "property": "orbital make-up of the electronic states", "method": {"name": "r²SCAN, with Löwdin's projections of the states", "program": "our DFT code", "known_error": "In our tests on 61 crystals, our DFT code and VASP agreed within 0.05 eV on a centre and 1 point on a share nine times in ten, but another choice of orbitals often changes a share by 10 to 60% of itself, and typically moves a centre by 0.1 eV, or by 0.3 for an early metal's d and 0.7 for a metal's p."}, "notes": ["Our DFT code projects the states on free atoms' orbitals, made orthogonal by Löwdin's method, and our own script averages over energy, so counts and shares are approximate.", "A shell's centre is the mean energy of the middle 80% of its filled states, over all its element's atoms, and its marks are the means around their 10% and 90% points. Its count includes its share of the bonds, so a formally empty shell has one too.", "Energies are from the Fermi level, and states are counted down to −12 eV. A shell may have gaps between its marks, so its centre is a mean and needn't be a level. Weight in a distant band can pull a mark far out, and the centre too.", "Densities of states are of both spins, and are converged to about 5%, except beside narrow peaks and in dips. Those at the Fermi level are averaged over about 0.1 eV, so beside a steep edge they take in its tail.", "The empty d shell of Sr is projected on for the shares, and not for the counts.", "The d shell of Sr is wide enough to take in part of the neighbours' states, so its weight at the Fermi level can be too high."], "caution": "Some of these results are doubtful; see the notes after them.", "values": {"filled_shells": {"Cu 3d": {"electrons_per_atom": 9.8, "centre_eV": -3.0, "lower_mark_eV": -4.1, "upper_mark_eV": -2.0}}, "states_at_the_fermi_level_per_eV_per_atom": 0.34, "mean_states_per_eV_per_atom_in_ranges_from_the_fermi_level": {"−1.5 to 0 eV": 0.35, "−0.3 to 0 eV": 0.32, "0 to 0.3 eV": 0.35, "0 to 1.5 eV": 0.44}, "shares_at_the_fermi_level_percent": {"Sr 4d": 28, "Cu 3d": 18, "the rest": 54}, "states_at_the_fermi_level_per_eV_per_atom_of_its_element": {"Sr 4d": 0.44, "Cu 3d": 0.079}}, "structure": {"cell": {"a": 4.127, "b": 9.978, "c": 12.256}, "sites": [["Sr", "2a", 0, 0, 0], ["Sr", "4i", 0, 0, 0.307], ["Cu", "2d", 0.5, 0, 0.5], ["Cu", "4h", 0, 0.2218, 0.5], ["Cu", "8l", 0, 0.2831, 0.1038], ["Cu", "8l", 0, 0.2938, 0.3044]], "relaxed_in": "r²SCAN", "starting_structure": "a guess, made by putting other elements into a known structure and scaling its cell"}, "ground_state": {"method": "r²SCAN", "program": "our DFT code", "energy_above_hull_meV_per_atom": 40, "magnetic_order": "none"}, "notes_on_the_results": {"notes": ["Within 1.5 eV of the Fermi level the density of states, per eV and atom and averaged over about 0.1 eV, is highest (0.52) at +1.05 eV. Within 1.5 eV of the Fermi level it is lowest (0.27) at −1.25 eV.", "The rest of the states lies in shells that aren't named, such as most elements' outer s, or in no orbital, as between the atoms. At the Fermi level it is so large that the named shells are a poor description. Most metals' empty p shells aren't projected on, so their neighbours' counts and shares take in part of that weight.", "The remaining notes are on the crystal's structure and ground state.", "The crystal's relaxation moved far from the starting structure."]}, "run_times": {"this_property": ["Our DFT code, r²SCAN single point with density of states, 2 runs (14 atoms, 9×9×9 k-mesh, 17×17×17 k-mesh for the density of states): 1.7 to 3.6 min each on 16 vCPUs.", "Of these, the runs added for the analysis of the shells (methods run: r²SCAN) used 27 vCPU-minutes.", "Of these, the runs added for the analysis of the Fermi level (methods run: r²SCAN) used 58 vCPU-minutes.", "A calculation may also rest on runs that weren't added for it."]}}